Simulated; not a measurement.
{"material": "Cmcm LaRh(001) on 6H SiC(10-10)", "family": "metals on semiconductors and insulators", "design": {"substrate": "SiC 6H", "film": "LaRh", "fit": 1}, "method": "One abrupt interface between two stoichiometric slabs in vacuum, at 0 K, with the film strained to the substrate. Indices are on the axes of each space group's standard setting. Each crystal was relaxed beforehand in r²SCAN+rVV10 in VASP. The learned potential PET-MAD ranked its faces and endings, and with D3 chose the arrangement, and but for magnetic metals and some other magnets set the film's thinning and inner displacements and each slab's far face, which DFT holds as they are. r²SCAN+rVV10 in our DFT code (PAW, 480 eV, dipole correction) relaxed up to 6 Å on each side of the interface, and the same atoms of each slab alone, for up to three pairs of endings. The values are those of the pair with the highest work of separation less the cost of its two cuts, which is the potential's less what the bare slabs gain in DFT. Band edges are those of the unstrained bulk crystals in HSE06, plus any spin–orbit shift from r²SCAN in VASP, lined up by the atoms' potentials in each slab's middle, and followed to the interface along any field there.", "check_against_measurements": {"summary": "The barriers were compared with published measurements on 249 pairs, whatever face was measured and with a pair's two barriers related by its measured gap, and were 0.45 eV off for electrons and 0.53 for holes (root mean square), with the largest misses on wide gaps. Their differences between two substrates under one metal beat predicting none, though for electrons only narrowly without the gaps of over 5 eV, but those between two metals on one substrate didn't: they were 0.44 eV off against 0.38, though 70% of those measured at 0.2 eV or more had the right sign. The works were compared with those of 62 pairs, mostly from liquid drops on ceramics or glass and then raised by 28% (the median by which the solid metals' calculated surface energies exceed their liquids' measured surface tensions), and were 0.76 J/m² too high on average, most of all on nitrides, SiC and diamond, and their differences were worse than predicting none (1.04 against 0.54 J/m²). The dipole is unchecked. Where two metals' barriers were calculated to differ by 0.65 eV or more, the measured difference was typically a third of that, so a ranking of metals is the calculation's, and may not hold in real contacts. The 25 electron barriers that were calculated at 0.6 eV or less, with 1.5 eV or more for holes, were 0.5 eV too low on average. About a fifth of the library was added after this comparison: most of its magnets, ordered alloys and semimetals, every crystal of over 24 atoms, and those with Pr, Nd or a noble gas. Eleven electron barriers with those metals, seven of them Cr's, were then 0.77 eV off, or 0.43 without Cr on BN, which was 2.2 eV too low. Three more were stopped unfinished.", "properties": {"electron barrier": {"bar": "missed, with an error in a change of substrate of 0.63 eV, against a bar of 0.40 and 1.31 for predicting no change", "least_change_taken_as_resolved": "0.65 eV"}, "hole barrier": {"bar": "missed, with an error in a change of substrate of 0.80 eV, against a bar of 0.40 and 1.71 for predicting no change", "least_change_taken_as_resolved": "0.8 eV"}}, "failed": {"a barrier's change between two metals on one substrate": "an error of 0.44 eV, against a bar of 0.40 and 0.38 for predicting no change", "work of separation": "an error in a change of 1.04 J/m², against a bar of 0.45 and 0.54 for predicting no change"}}, "known_limit": "Against measurements of liquid metals on crystals with a gap, this method's works of separation did worse than predicting no change. They are those of ideal, clean faces, and can be many times the measured ones, above all on diamond, SiC and nitrides.", "warnings": ["Nothing tests how far the two crystals would react in time, or whether this interface could be grown. Other faces, endings or oxygen contents can give very different values."], "caution": "Some of these results are doubtful; see the notes after them.", "substrate": {"formula": "SiC", "space_group": "P6_3mc (6H)", "lattice_lengths_A": [3.074, 3.074, 15.086], "face": "(10-10)", "cells_in_the_ending": 1, "outer_planes_before_relaxing": "SiC, Si₂C₂ at 0.9 Å, Si₂C₂ at 1.8 Å, Si₂C₂ at 2.7 Å (the cut goes through a plane of Si₂C₂, and leaves it partly filled, with SiC)", "on_the_relaxed_bare_face": "each element's outermost atom lies at a depth of 0.0 Å for C and 0.0 Å for Si", "hse06_gap_eV": 2.91, "r2scan_rvv10_gap_without_spin_orbit_coupling_eV": 2.36, "spin_orbit_coupling_included": false, "bare_ionisation_energy_eV": 6.38, "bare_electron_affinity_eV": 3.47}, "film": {"formula": "LaRh", "space_group": "Cmcm", "lattice_lengths_A": [3.966, 11.513, 4.098], "face": "(001)", "cells_in_the_ending": 1, "outer_planes_before_relaxing": "LaRh, LaRh at 2.0 Å", "on_the_relaxed_bare_face": "each element's outermost atom lies at a depth of 0.0 Å for La and 0.2 Å for Rh", "note": "The lattice lengths are the unstrained crystal's, and the bare levels the strained film's.", "bare_work_function_eV": 3.17}, "fit": "4 cells of LaRh(001) on 2 of SiC(10-10), with [1-10] along [1-210], in 92.8 Å² and 216 atoms; the film is strained by +3.9% and −2.3% in the plane and −0.9% along its normal", "values": {"electron_barrier_eV": 1.62, "hole_barrier_eV": 1.3, "shortest_distance_across_A": 2.28}, "standard_errors": {}, "definitions": {"electron_barrier_eV": "The substrate's conduction edge less the Fermi level.", "hole_barrier_eV": "The Fermi level less the substrate's valence edge.", "shortest_distance_across_A": "The shortest distance between an atom of the substrate and one of the film."}, "search": ["the learned potential PET-MAD, with D3's dispersion, relaxed 48 placings of 3 pairs of endings, and has a work of separation of 3.29 J/m² for this one", "SiC ends, before relaxing and in one cell of its face, in SiC, Si₂C₂ at 0.9 Å, Si₂C₂ at 1.8 Å, Si₂C₂ at 2.7 Å (the cut goes through a plane of Si₂C₂, and leaves it partly filled, with SiC)", "LaRh ends, before relaxing and in one cell of its face, in LaRh, LaRh at 2.0 Å"], "bonding": "shortest distance across 2.28 Å (Rh–C, the film's atom first); contacts within 1.17 times their covalent radii and 0.7 Å of both atoms' shortest: Rh–C 3.2 per nm² at 2.28–2.34 Å, Rh–Si 7.5 per nm² at 2.42–2.79 Å, La–C 10.8 per nm² at 2.53–3.29 Å, La–Si 11.9 per nm² at 2.83–3.36 Å", "structure": {"cell_A": [[6.149, 0.0, 0.0], [0.0, 15.086, 0.0], [0.0, 0.0, 43.2]], "symbols": "Si C Si Si C C Si Si C C Si Si C C Si Si C C Si Si C C Si Si C C Si Si C C Si Si C C Si Si C C Si Si C C Si Si C C Si Si C C Si Si C C Si Si C C Si Si C C Si Si C C Si Si C C Si Si C C Si Si C C Si Si C C Si C Si C Si Si C C Si Si C C Si Si C C Si Si C C Si Si C C Si Si C C Si Si C C Si Si C C Si Si C C Si Si C C Si Si C C Si Si C C Si Si C C Si Si C C Si Si C C Si Si C C Si Si C C Si Si C C Si Si C C Si Si C C Si C La Rh La Rh La Rh La Rh La Rh La Rh La Rh La Rh La Rh La Rh La Rh La Rh La Rh La Rh La Rh La Rh La Rh La Rh La Rh La Rh La Rh La Rh La Rh La Rh", "substrate_atoms": 168, "positions_from_the_learned_potential_A": [[1.54, 0.1, 6.91], [1.54, 1.81, 6.84], [3.07, 12.49, 7.59], [3.07, 2.55, 7.48], [3.07, 14.34, 7.49], [3.07, 4.35, 7.71], [1.54, 5.1, 8.33], [1.53, 10.03, 8.6], [1.53, 6.9, 8.58], [1.54, 11.89, 8.46], [0.0, 0.03, 9.37], [6.15, 7.5, 9.3], [6.15, 9.42, 9.37], [0.0, 1.88, 9.36], [1.54, 12.57, 10.26], [1.54, 2.53, 10.22], [1.54, 14.43, 10.22], [1.54, 4.4, 10.24], [6.15, 5.03, 11.1], [6.15, 10.05, 11.17], [6.15, 6.92, 11.15], [6.15, 11.93, 11.12], [1.54, 0.02, 12.02], [1.54, 7.52, 12.01], [1.54, 9.43, 12.02], [1.54, 1.89, 12.01], [3.07, 12.57, 12.9], [3.07, 2.52, 12.9], [3.07, 14.46, 12.9], [3.07, 4.41, 12.9], [1.54, 5.03, 13.79], [1.54, 10.06, 13.79], [1.54, 6.92, 13.79], [1.54, 11.95, 13.79], [0.0, 0.0, 14.68], [0.0, 7.55, 14.68], [0.0, 9.44, 14.68], [0.0, 1.9, 14.68], [1.54, 12.57, 15.56], [1.54, 2.52, 15.56], [1.54, 14.46, 15.56], [1.54, 4.41, 15.56], [0.0, 5.03, 16.45], [0.0, 10.06, 16.45], [0.0, 6.92, 16.45], [0.0, 11.95, 16.45], [1.54, 0.0, 17.34], [1.54, 7.55, 17.34], [1.54, 9.44, 17.34], [1.54, 1.9, 17.34], [3.07, 12.57, 18.23], [3.07, 2.52, 18.23], [3.07, 14.46, 18.23], [3.07, 4.41, 18.23], [1.54, 5.03, 19.11], [1.54, 10.06, 19.11], [1.54, 6.92, 19.11], [1.54, 11.95, 19.11], [6.14, 15.08, 20.01], [6.14, 7.57, 19.97], [6.14, 9.45, 20.0], [0.01, 1.9, 20.01], [1.54, 12.57, 20.9], [1.54, 2.5, 20.93], [1.53, 14.45, 20.85], [1.56, 4.39, 20.88], [6.14, 5.04, 21.68], [6.14, 10.08, 21.79], [6.14, 6.92, 21.71], [6.14, 11.95, 21.81], [1.54, 15.02, 22.63], [1.53, 7.58, 22.54], [1.53, 9.44, 22.63], [1.54, 1.86, 22.77], [3.07, 12.6, 23.6], [3.14, 2.49, 23.61], [3.05, 14.44, 23.53], [3.07, 4.39, 23.66], [1.39, 5.04, 24.37], [1.56, 10.03, 24.43], [1.54, 6.88, 24.23], [1.56, 11.92, 24.47], [0.08, 7.41, 25.2], [0.04, 9.32, 25.34], [4.61, 0.1, 6.91], [4.61, 1.81, 6.84], [6.15, 12.49, 7.59], [0.0, 2.55, 7.48], [0.0, 14.34, 7.49], [6.15, 4.35, 7.71], [4.61, 5.1, 8.33], [4.61, 10.03, 8.6], [4.61, 6.9, 8.58], [4.61, 11.89, 8.46], [3.08, 0.03, 9.37], [3.07, 7.5, 9.3], [3.07, 9.42, 9.37], [3.08, 1.88, 9.36], [4.61, 12.57, 10.26], [4.61, 2.53, 10.22], [4.61, 14.43, 10.22], [4.61, 4.4, 10.24], [3.07, 5.03, 11.1], [3.07, 10.05, 11.17], [3.07, 6.92, 11.15], [3.07, 11.93, 11.12], [4.61, 0.02, 12.02], [4.61, 7.52, 12.01], [4.61, 9.43, 12.02], [4.61, 1.89, 12.01], [6.15, 12.57, 12.9], [6.15, 2.52, 12.9], [6.15, 14.46, 12.9], [6.15, 4.41, 12.9], [4.61, 5.03, 13.79], [4.61, 10.06, 13.79], [4.61, 6.92, 13.79], [4.61, 11.95, 13.79], [3.07, 0.0, 14.68], [3.07, 7.55, 14.68], [3.07, 9.44, 14.68], [3.07, 1.9, 14.68], [4.61, 12.57, 15.56], [4.61, 2.52, 15.56], [4.61, 14.46, 15.56], [4.61, 4.41, 15.56], [3.07, 5.03, 16.45], [3.07, 10.06, 16.45], [3.07, 6.92, 16.45], [3.07, 11.95, 16.45], [4.61, 0.0, 17.34], [4.61, 7.55, 17.34], [4.61, 9.44, 17.34], [4.61, 1.9, 17.34], [6.15, 12.57, 18.23], [6.15, 2.52, 18.23], [6.15, 14.46, 18.23], [6.15, 4.41, 18.23], [4.61, 5.03, 19.11], [4.61, 10.06, 19.11], [4.61, 6.92, 19.11], [4.61, 11.95, 19.11], [3.09, 15.08, 20.01], [3.08, 7.55, 19.98], [3.08, 9.44, 20.0], [3.07, 1.89, 20.01], [4.61, 12.58, 20.9], [4.61, 2.5, 20.89], [4.62, 14.46, 20.91], [4.59, 4.39, 20.88], [3.07, 5.03, 21.8], [3.08, 10.08, 21.78], [3.09, 6.91, 21.74], [3.08, 11.95, 21.78], [4.61, 15.05, 22.77], [4.62, 7.57, 22.61], [4.61, 9.45, 22.7], [4.61, 1.87, 22.65], [0.0, 12.63, 23.62], [6.09, 2.5, 23.59], [0.03, 14.47, 23.58], [6.15, 4.37, 23.38], [4.74, 5.03, 24.36], [4.58, 10.05, 24.53], [4.62, 6.9, 24.36], [4.59, 11.93, 24.52], [3.01, 7.46, 25.13], [3.04, 9.3, 25.32], [2.99, 10.85, 36.36], [0.12, 9.33, 36.16], [0.21, 11.8, 34.34], [3.63, 12.94, 34.29], [3.26, 10.87, 32.33], [0.04, 9.82, 32.3], [0.28, 12.24, 30.38], [3.61, 13.29, 30.28], [3.15, 11.32, 28.45], [5.97, 10.01, 29.11], [0.14, 11.87, 26.6], [3.29, 12.69, 26.23], [1.45, 7.08, 36.36], [4.73, 5.56, 36.16], [4.82, 8.03, 34.34], [2.09, 9.17, 34.29], [1.72, 7.1, 32.33], [4.65, 6.05, 32.3], [4.8, 8.01, 30.64], [2.1, 9.14, 30.2], [1.52, 6.87, 28.4], [4.48, 5.8, 28.61], [4.57, 8.4, 27.35], [1.55, 9.26, 27.12], [6.06, 3.31, 36.36], [3.2, 1.78, 36.16], [3.29, 4.26, 34.34], [0.55, 5.4, 34.29], [0.19, 3.33, 32.33], [3.12, 2.27, 32.3], [3.32, 4.15, 30.36], [0.43, 5.2, 30.33], [0.05, 2.98, 28.26], [2.95, 1.89, 28.14], [3.11, 4.04, 26.62], [6.14, 5.1, 26.39], [4.53, 14.62, 36.36], [1.66, 13.1, 36.16], [1.75, 0.48, 34.34], [5.17, 1.63, 34.29], [4.8, 14.65, 32.33], [1.58, 13.59, 32.3], [1.81, 0.57, 30.37], [4.99, 1.44, 30.23], [4.64, 14.76, 27.85], [1.5, 14.03, 28.12], [1.68, 0.33, 25.52], [5.07, 2.19, 25.78]], "relaxed_positions_A": [[1.54, 0.1, 6.91], [1.54, 1.81, 6.84], [3.07, 12.49, 7.59], [3.07, 2.55, 7.48], [3.07, 14.34, 7.49], [3.07, 4.35, 7.71], [1.54, 5.1, 8.33], [1.53, 10.03, 8.6], [1.53, 6.9, 8.58], [1.54, 11.89, 8.46], [0.0, 0.03, 9.37], [6.15, 7.5, 9.3], [6.15, 9.42, 9.37], [0.0, 1.88, 9.36], [1.54, 12.57, 10.26], [1.54, 2.53, 10.22], [1.54, 14.43, 10.22], [1.54, 4.4, 10.24], [6.15, 5.03, 11.1], [6.15, 10.05, 11.17], [6.15, 6.92, 11.15], [6.15, 11.93, 11.12], [1.54, 0.02, 12.02], [1.54, 7.52, 12.01], [1.54, 9.43, 12.02], [1.54, 1.89, 12.01], [3.07, 12.57, 12.9], [3.07, 2.52, 12.9], [3.07, 14.46, 12.9], [3.07, 4.41, 12.9], [1.54, 5.03, 13.79], [1.54, 10.06, 13.79], [1.54, 6.92, 13.79], [1.54, 11.95, 13.79], [0.0, 0.0, 14.68], [0.0, 7.55, 14.68], [0.0, 9.44, 14.68], [0.0, 1.9, 14.68], [1.54, 12.57, 15.56], [1.54, 2.52, 15.56], [1.54, 14.46, 15.56], [1.54, 4.41, 15.56], [0.0, 5.03, 16.45], [0.0, 10.06, 16.45], [0.0, 6.92, 16.45], [0.0, 11.95, 16.45], [1.54, 0.0, 17.34], [1.54, 7.55, 17.34], [1.54, 9.44, 17.34], [1.54, 1.9, 17.34], [3.07, 12.57, 18.23], [3.07, 2.52, 18.23], [3.07, 14.46, 18.23], [3.07, 4.41, 18.23], [1.54, 5.03, 19.11], [1.54, 10.06, 19.11], [1.54, 6.92, 19.11], [1.54, 11.95, 19.11], [6.14, 15.08, 20.01], [6.14, 7.57, 19.97], [6.14, 9.45, 20.0], [0.01, 1.89, 20.01], [1.54, 12.57, 20.91], [1.54, 2.5, 20.94], [1.53, 14.45, 20.86], [1.56, 4.39, 20.89], [6.15, 5.04, 21.68], [6.14, 10.09, 21.79], [6.14, 6.92, 21.71], [6.14, 11.96, 21.81], [1.54, 15.03, 22.64], [1.54, 7.58, 22.53], [1.54, 9.45, 22.63], [1.55, 1.86, 22.78], [3.08, 12.59, 23.61], [3.17, 2.46, 23.66], [3.05, 14.45, 23.54], [3.07, 4.37, 23.69], [1.4, 5.05, 24.38], [1.57, 10.02, 24.43], [1.54, 6.89, 24.22], [1.56, 11.91, 24.47], [0.09, 7.4, 25.2], [0.06, 9.31, 25.36], [4.61, 0.1, 6.91], [4.61, 1.81, 6.84], [6.15, 12.49, 7.59], [0.0, 2.55, 7.48], [0.0, 14.34, 7.49], [6.15, 4.35, 7.71], [4.61, 5.1, 8.33], [4.61, 10.03, 8.6], [4.61, 6.9, 8.58], [4.61, 11.89, 8.46], [3.08, 0.03, 9.37], [3.07, 7.5, 9.3], [3.07, 9.42, 9.37], [3.08, 1.88, 9.36], [4.61, 12.57, 10.26], [4.61, 2.53, 10.22], [4.61, 14.43, 10.22], [4.61, 4.4, 10.24], [3.07, 5.03, 11.1], [3.07, 10.05, 11.17], [3.07, 6.92, 11.15], [3.07, 11.93, 11.12], [4.61, 0.02, 12.02], [4.61, 7.52, 12.01], [4.61, 9.43, 12.02], [4.61, 1.89, 12.01], [6.15, 12.57, 12.9], [6.15, 2.52, 12.9], [6.15, 14.46, 12.9], [6.15, 4.41, 12.9], [4.61, 5.03, 13.79], [4.61, 10.06, 13.79], [4.61, 6.92, 13.79], [4.61, 11.95, 13.79], [3.07, 0.0, 14.68], [3.07, 7.55, 14.68], [3.07, 9.44, 14.68], [3.07, 1.9, 14.68], [4.61, 12.57, 15.56], [4.61, 2.52, 15.56], [4.61, 14.46, 15.56], [4.61, 4.41, 15.56], [3.07, 5.03, 16.45], [3.07, 10.06, 16.45], [3.07, 6.92, 16.45], [3.07, 11.95, 16.45], [4.61, 0.0, 17.34], [4.61, 7.55, 17.34], [4.61, 9.44, 17.34], [4.61, 1.9, 17.34], [6.15, 12.57, 18.23], [6.15, 2.52, 18.23], [6.15, 14.46, 18.23], [6.15, 4.41, 18.23], [4.61, 5.03, 19.11], [4.61, 10.06, 19.11], [4.61, 6.92, 19.11], [4.61, 11.95, 19.11], [3.09, 15.08, 20.01], [3.08, 7.55, 19.98], [3.08, 9.43, 20.0], [3.07, 1.89, 20.01], [4.61, 12.59, 20.91], [4.61, 2.5, 20.89], [4.62, 14.46, 20.91], [4.59, 4.39, 20.88], [3.08, 5.02, 21.81], [3.08, 10.09, 21.78], [3.09, 6.91, 21.74], [3.08, 11.95, 21.79], [4.62, 15.06, 22.76], [4.62, 7.57, 22.61], [4.61, 9.45, 22.71], [4.62, 1.87, 22.64], [0.0, 12.62, 23.62], [6.1, 2.52, 23.58], [0.03, 14.47, 23.59], [6.15, 4.38, 23.38], [4.74, 5.02, 24.38], [4.58, 10.05, 24.53], [4.62, 6.89, 24.37], [4.59, 11.93, 24.56], [3.0, 7.42, 25.17], [3.03, 9.29, 25.34], [2.96, 10.89, 36.54], [0.09, 9.37, 36.33], [0.18, 11.84, 34.52], [3.6, 12.99, 34.47], [3.23, 10.92, 32.5], [0.01, 9.86, 32.48], [0.22, 12.16, 30.54], [3.52, 13.22, 30.44], [3.17, 11.28, 28.59], [6.03, 9.94, 29.12], [0.17, 11.84, 26.58], [3.36, 12.73, 26.32], [1.42, 7.12, 36.54], [4.7, 5.6, 36.33], [4.8, 8.07, 34.52], [2.06, 9.22, 34.47], [1.69, 7.15, 32.5], [4.62, 6.09, 32.48], [4.76, 8.04, 30.72], [2.03, 9.14, 30.46], [1.54, 6.9, 28.42], [4.5, 5.8, 28.62], [4.59, 8.41, 27.29], [1.6, 9.29, 27.12], [6.04, 3.35, 36.54], [3.17, 1.83, 36.33], [3.26, 4.3, 34.52], [0.53, 5.44, 34.47], [0.16, 3.37, 32.5], [3.09, 2.32, 32.48], [3.26, 4.23, 30.5], [0.38, 5.28, 30.44], [0.02, 3.04, 28.4], [2.99, 1.98, 28.32], [3.09, 3.99, 26.65], [6.13, 5.12, 26.39], [4.5, 14.66, 36.54], [1.63, 13.14, 36.33], [1.72, 0.53, 34.52], [5.14, 1.67, 34.47], [4.77, 14.69, 32.5], [1.55, 13.63, 32.48], [1.75, 0.55, 30.47], [4.96, 1.46, 30.33], [4.58, 14.71, 27.89], [1.47, 13.93, 28.19], [1.67, 0.28, 25.55], [5.03, 2.22, 25.72]], "largest_force_eV_per_A": 0.073}, "notes_on_the_results": {"warnings": ["Alone, the slab of SiC has states deep in its gap, as a face that isn't fully reconstructed does. Its bare levels, the dipole and the work may therefore be far from a real surface's, and so may the line-up where the crystals hardly bond."]}, "run_times": ["structure search with the learned potential PET-MAD and D3 (216 atoms): 1,200 s on 16 vCPUs (AMD EPYC).", "r²SCAN+rVV10 potentials and edges of a bulk crystal in our DFT code (12 atoms): 10 s on 16 vCPUs (AMD EPYC).", "HSE06 band edges of a bulk crystal in our DFT code (12 atoms): 13 s on 16 vCPUs (Intel Xeon).", "r²SCAN+rVV10 relaxation of a slab in our DFT code, 6 runs (168 to 216 atoms): 253 to 958 s each on 16 vCPUs (AMD EPYC).", "r²SCAN+rVV10 single point of a slab in our DFT code, 7 runs (48 to 216 atoms): 55 to 473 s each on 16 vCPUs (AMD EPYC, Intel Xeon).", "r²SCAN+rVV10 relaxation of a slab in our DFT code (48 atoms): 441 s on 16 vCPUs (AMD EPYC)."]}